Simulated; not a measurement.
{"series": "The 180° wall on (21-30), an IDB* with a kink every 2½ cells, whose step moves those kinks, in AlN with about 50% of its Al replaced, in arrangement 3", "what_changes": "the guests", "about": "These values are gathered from the members' own records, and the series may have further members that aren't given here. A pair of members is compared in the methods that have both. The methods disagree on it if two put it in opposite orders, each by more than any stated margin, and it's otherwise too close to tell if one is within that margin. Signs are counted likewise. A percentage is null where the mean size is within the margin. Agreement between methods doesn't show that they're right.", "quantities": [{"quantity": "the wall's energy, in mJ/m²", "methods_and_checks": ["Plane-wave PAW DFT at 0 K in the DFT code. The structures are r²SCAN+rVV10's, and the other methods are single points on those, scaled to their own lattices. No directly measured wall energy was found to check these against."], "members": [{"member": "Ga", "r²SCAN+rVV10": 344.0, "r²SCAN": 327.0, "PBEsol": 328.0, "LDA": 351.0, "HSE06": 325.0}, {"member": "Sc", "r²SCAN+rVV10": 120.0, "r²SCAN": 117.0, "PBEsol": 119.0, "LDA": 124.0, "HSE06": 114.0}], "agreement": {"margin": 10.0, "all methods": {"on_each_member's_sign": {"agree": 2, "disagree": 0}, "on_each_pair's_order": {"agree": 1, "disagree": 0}}, "r²SCAN against r²SCAN+rVV10": {"on_each_member's_sign": {"agree": 2, "disagree": 0}, "on_each_pair's_order": {"agree": 1, "disagree": 0}, "mean_difference": -10.0, "mean_absolute_difference_as_percent_of_the_mean_size": 4.3, "mean_absolute_difference_in_changes_between_members_as_percent_of_their_mean_size": 6.2}, "PBEsol against r²SCAN+rVV10": {"on_each_member's_sign": {"agree": 2, "disagree": 0}, "on_each_pair's_order": {"agree": 1, "disagree": 0}, "mean_difference": -8.5, "mean_absolute_difference_as_percent_of_the_mean_size": 3.7, "mean_absolute_difference_in_changes_between_members_as_percent_of_their_mean_size": 6.7}, "LDA against r²SCAN+rVV10": {"on_each_member's_sign": {"agree": 2, "disagree": 0}, "on_each_pair's_order": {"agree": 1, "disagree": 0}, "mean_difference": 5.5, "mean_absolute_difference_as_percent_of_the_mean_size": 2.4, "mean_absolute_difference_in_changes_between_members_as_percent_of_their_mean_size": 1.3}, "HSE06 against r²SCAN+rVV10": {"on_each_member's_sign": {"agree": 2, "disagree": 0}, "on_each_pair's_order": {"agree": 1, "disagree": 0}, "mean_difference": -12.5, "mean_absolute_difference_as_percent_of_the_mean_size": 5.4, "mean_absolute_difference_in_changes_between_members_as_percent_of_their_mean_size": 5.8}}}]}